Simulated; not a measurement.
{"film": "amorphous In–Ga–Zn oxide (In:Ga:Zn = 2:1:3)", "defect": "one H in an oxygen vacancy", "series": "Single H atoms in oxygen vacancies in amorphous In–Ga–Zn oxide (In:Ga:Zn = 2:1:3), from site to site", "method": "Plane-wave PAW DFT in our DFT code, at the one k-point (¼, ¼, ¼) and at the film's own fixed lattice. r²SCAN found the structures, with the middle of a smooth cutoff at 330 eV in the searches and then at 540 eV. HSE06, DD-PBE0 and HISS are single points at those structures, at 510 eV. DD-PBE0 has 1/ε∞ = 0.26 of exact exchange, by the film's calculated ε∞, and HISS is a double range-separated hybrid. An even number of electrons was relaxed without spin, and then tested for a lower magnetic state in r²SCAN, but in the hybrids only at saddles with a narrow gap. \"HSE06, relaxed\" is no single point, but has each structure converged again in HSE06. At each charge DFT relaxed starting structures about the site, and for a full shell that stayed there a learned potential proposed more. The lowest form at the site was taken, which needn't be the lowest in the cell. Where hops were searched, it then settled, step by step, into any lower minimum that it reaches with its electrons kept, either over less than 0.2 eV or, if that minimum is no hop away, by a way no higher than its lowest hop. Values are for the settled form unless they say otherwise. Only forms with the H on metal were searched, and a hydroxyl beside trapped electrons may lie lower. Further electrons count as the defect's if a metal within 4.2 Å of the H has a good share of them, so their trap may be a new bond beside it. Some starts at −1 moved metals or an O by 1 to 3 Å to make room for one, and how fast such a form arises is unknown. The learned potential followed up only the first round of those starts, and only where that gave a new or lower form. A hop moves an O or H by over 1.5 Å to another site, or changes what an H is bonded to. It keeps any trapped electrons at every minimum and saddle on its way, and in r²SCAN has a barrier back of at least 0.15 eV. Its barrier is r²SCAN's highest saddle over the start, with no zero-point energy or correction for images. Where it has several, those within 0.1 eV of that one were tested too, and some lower ones, as where its prefactor is large. Its rate adds the waiting time over any of them that lengthens the wait by a quarter or more in some method. An untested one may still be the slowest. A rate is along that one way, and counts no time in any minimum but the start. A hop's end may fall further. A single hop may be undone, so these aren't the activation energies of diffusion. Climbing-image nudged elastic bands (NEBs) ran towards the likeliest neighbouring minima. A saddle was sought at each hump, and any that converged was relaxed down both sides, until saddles, or NEBs with no hump, joined the two ends, or a few rounds had run. The lowest hops found are given, with each sort of end in turn. Rates are from harmonic transition-state theory with quantum modes and no thermal expansion, times Skodje and Truhlar's tunnelling factor for a parabolic barrier. A prefactor is one saddle's rate divided by exp(−barrier/kT), so it includes the zero-point energy, which the barrier leaves out. Every method's rate has r²SCAN's prefactor, in which any other mode within 15 cm⁻¹ of zero counts as 15. The modes are the whole cell's, at the lower cutoff. Structures and charges are r²SCAN's. In, Ga and Zn count as bonded to O within 2.65, 2.35 and 2.5 Å, and to H within 2.45, 2.2 and 2.25. A bond to O is broken or made if it passes that by 0.15 Å on both sides. Coordinates are in Å from the O, the vacant site, the H or the middle of two H.", "film's_making": "The film is modelled by 7 cubic, periodic and stoichiometric cells of 162 atoms, with no surface and no hydrogen of their own. A learned potential cooled each from a melt, at 10 K/ps from 1,900 to 700 K, at no pressure. 3 more of this film's cells were dropped for beginning to crystallise. r²SCAN relaxed the cells to zero pressure, though a cube keeps a shear stress of about 1 GPa, and aged them: it put a vacancy (neutral, and +2) or a proton at each O, or a hydride beside each metal atom, relaxed, undid that and relaxed again, and kept any form that was over 0.04 eV lower with no O–O or metal–metal bond. A wider search can still find lower ones. A sputtered or ALD film isn't made so, and its structure may differ.", "known_errors": "At 34 sites r²SCAN's search was repeated with twice the effort and another seed. Of their 50 lowest barriers, 37 stayed within 0.05 eV. The rest moved by a median of 24%, and three several-fold, mostly as the defect began in another form. At the full cutoff and with opposite finite differences, 12 hops' r²SCAN prefactors moved by 0.08 of a decade (root mean square; 20%), but the harmonic approximation itself wasn't tested. Converged again in cells eight times as large, in r²SCAN at the lower cutoff, 61 barriers moved by 0.10 eV (root mean square; 12% of their mean), and most where the defect rearranges the film widely. Nine more had saddles whose filled level lay over r²SCAN's conduction edge or within 0.3 eV of it, and at least four of those ionised. Even with their electrons kept at the defect, the nine fell by 25% on average (17% in HSE06 at those structures), and two by over 75%. At the same structures, 31 r²SCAN barriers differed in VASP by 0.05 eV (root mean square; 6%). Against the RPA at the same structures, 36 barriers of defects with H were on average 12% lower in r²SCAN, and 7 to 8% in HSE06 and DD-PBE0, while HISS's scattered by 12%. For 24 of bare vacancies, the root mean square difference was 5% in HSE06 and DD-PBE0, 10% in r²SCAN and 14% in HISS.", "lab_check": "We found no measured barrier or rate that is known to be this defect's, so these values are unchecked. Models of films' anneals and transistors' drift that were built on like calculations have missed their tests against measurements.", "cell": {"atoms": "In24 Ga12 Zn36 O90", "side_Å": 12.63, "film's_density_g/cm³": 6.06}, "site": "cell 2, site 155 (InGaZn2), an O that was chosen at random, apart from its cell's others", "charges": [{"charge": "+1", "start": {"vacant_O_site_in_the_perfect_film": {"its_metals_(and_how_many_O_each_has)": "Ga at 1.86 Å (4 O), Zn at 1.99 Å (4 O), Zn at 2.07 Å (4 O), In at 2.24 Å (6 O)", "Bader_charge_e": -1.3, "electron's_potential_energy_over_the_mean_at_O_eV": -0.7}, "hydrogen_is": "H on metal", "hydrogen": [{"nearest_O_Å": 2.768, "its_metals": "Ga at 1.68 Å (3 O), Zn at 2.01 Å (3 O)", "Bader_charge_e": -0.48}]}, "search": "36 relaxations at neighbouring places, 30 NEBs and 38 saddles", "hops": [{"hop": "H moves among the metals", "saddles_on_the_way": 5, "H_moves_Å": [2.6], "film's_change": {"furthest_move": "O by 3.09 Å", "move_over_0.5_Å": "3 O and 1 In", "bonds_broken": "2 In–O, 1 Ga–O and 2 Zn–O", "bonds_made": "2 In–O, 1 Ga–O and 3 Zn–O"}, "saddle": {"its_unstable_mode_moves_most": "O", "hydrogen": [{"nearest_O_Å": 2.389, "its_metals": "Zn at 1.53 Å (2 O), In at 2.14 Å (5 O)", "Bader_charge_e": -0.36}], "moving_O's_metals": "Ga at 1.82 Å (4 O), Zn at 1.93 Å (4 O), In at 2.09 Å (5 O)", "atoms_within_3.5_Å_of_the_moving_O_xyz": "O 0.00 0.00 0.00; Ga 0.82 1.24 -1.05; Zn -1.92 0.18 -0.13; In 1.13 -0.76 1.59; H -0.49 0.45 2.30; O 0.26 0.82 -2.72; O 1.29 -2.51 0.46; O 2.65 0.99 -0.79; O -2.17 -0.34 -2.06; Zn -0.28 1.97 2.32; O -0.79 -1.92 2.25; O -2.19 1.98 -0.87; O 0.81 3.05 -0.69; In -0.63 -3.17 0.50; O -3.21 -0.32 1.20", "imaginary_wavenumber_cm⁻¹": 70}, "end": {"hydrogen_is": "H on metal", "hydrogen": [{"nearest_O_Å": 2.315, "its_metals": "Zn at 1.60 Å (3 O), Zn at 2.10 Å (4 O), Zn at 2.21 Å (4 O)", "Bader_charge_e": -0.42}]}, "end_over_the_start_eV": {"r²SCAN": 0.0, "HSE06": -0.07, "DD-PBE0": -0.06, "HISS": -0.01, "HSE06, relaxed": -0.06}, "barrier_eV": {"r²SCAN": 0.39, "HSE06": 0.42, "DD-PBE0": 0.42, "HISS": 0.51, "HSE06, relaxed": 0.43}, "barrier's_range_across_methods": {"eV": 0.12, "percent_of_their_mean": 28}, "repeats": [{"method": "Exact exchange with RPA correlation in our DFT code, on r²SCAN's orbitals, with a screening cutoff of 200 eV and at the same k-point and structures. The program warns of so coarse a mesh, but in one InGaZnO₄ cell a 2×2×2 one moved a level and two barriers by under 0.01 eV (about 1% of a barrier).", "barrier_eV": 0.47}], "zero-point_change_eV": 0.01, "rates": {"100 °C": {"prefactor_THz": 3.1, "log10_of_the_rate_per_second": {"r²SCAN": 7.3, "HSE06": 6.9, "DD-PBE0": 6.8, "HISS": 5.6, "HSE06, relaxed": 6.6}, "range_in_decades": 1.7, "H's_rate_over_D's": 0.8}, "250 °C": {"prefactor_THz": 3.8, "log10_of_the_rate_per_second": {"r²SCAN": 8.9, "HSE06": 8.6, "DD-PBE0": 8.5, "HISS": 7.7, "HSE06, relaxed": 8.4}, "range_in_decades": 1.2, "H's_rate_over_D's": 0.9}, "400 °C": {"prefactor_THz": 4.2, "log10_of_the_rate_per_second": {"r²SCAN": 9.7, "HSE06": 9.5, "DD-PBE0": 9.5, "HISS": 8.8, "HSE06, relaxed": 9.4}, "range_in_decades": 0.9, "H's_rate_over_D's": 0.9}}}, {"hop": "from H on metal to a hydroxyl", "saddles_on_the_way": 2, "H_moves_Å": [2.15], "film's_change": {"furthest_move": "O by 1.14 Å", "move_over_0.5_Å": "4 O and 1 In", "bonds_broken": "2 In–O, 1 Ga–O and 1 Zn–O", "bonds_made": "2 In–O and 2 Zn–O"}, "saddle": {"its_unstable_mode_moves_most": "H", "hydrogen": [{"nearest_O_Å": 1.423, "next_O_Å": 2.61, "between_those_O_Å": 2.92, "nearest_O's_metals": "Zn at 1.91 Å (4 O), In at 2.08 Å (6 O), In at 2.13 Å (5 O)", "its_metals": "Ga at 1.72 Å (3 O), In at 2.25 Å (5 O)", "Bader_charge_e": -0.08}], "atoms_within_3.5_Å_of_the_moving_H_xyz": "H 0.00 0.00 0.00; O -1.05 -0.81 -0.51; Ga 0.81 1.44 -0.49; In 1.14 -0.54 1.86; Zn -2.39 0.54 -0.31; O 1.25 -2.20 0.64; In -0.82 -2.61 0.51; O 0.28 1.60 -2.26; O -0.90 -1.34 2.38; In -1.18 -1.25 -2.59; O 0.59 3.02 0.47; O 2.67 1.55 -0.67; O -2.27 2.43 -0.61; O 0.18 -2.87 -1.86; Zn 0.07 2.54 2.36; O -2.44 0.47 -2.45", "imaginary_wavenumber_cm⁻¹": 1070}, "end": {"hydrogen_is": "a hydroxyl", "hydrogen": [{"nearest_O_Å": 0.98, "next_O_Å": 2.45, "between_those_O_Å": 2.87, "nearest_O's_metals": "Zn at 1.97 Å (4 O), In at 2.15 Å (5 O), In at 2.19 Å (5 O)", "Bader_charge_e": 0.52}], "trapped_electrons": {"of_the_highest_filled_level": "Ga with 3 O has 14% (and gains 0.62 e), In with 4 O has 13% (and gains 0.54 e)", "closest_of_those_metals": "Ga–In at 2.69 Å, against 3.54 in the perfect film"}}, "end_over_the_start_eV": {"r²SCAN": 0.04, "HSE06": -0.13, "DD-PBE0": -0.12, "HISS": -0.03, "HSE06, relaxed": -0.12}, "barrier_eV": {"r²SCAN": 0.69, "HSE06": 0.69, "DD-PBE0": 0.71, "HISS": 0.86, "HSE06, relaxed": 0.7}, "barrier's_range_across_methods": {"eV": 0.17, "percent_of_their_mean": 24}, "zero-point_change_eV": -0.05, "rates": {"100 °C": {"prefactor_THz": 67.0, "log10_of_the_rate_per_second": {"r²SCAN": 4.5, "HSE06": 4.5, "DD-PBE0": 4.3, "HISS": 2.2, "HSE06, relaxed": 4.3}, "range_in_decades": 2.4, "H's_rate_over_D's": 2.4}, "250 °C": {"prefactor_THz": 33.0, "log10_of_the_rate_per_second": {"r²SCAN": 6.9, "HSE06": 6.9, "DD-PBE0": 6.7, "HISS": 5.2, "HSE06, relaxed": 6.8}, "range_in_decades": 1.7, "H's_rate_over_D's": 1.8}, "400 °C": {"prefactor_THz": 25.0, "log10_of_the_rate_per_second": {"r²SCAN": 8.2, "HSE06": 8.3, "DD-PBE0": 8.1, "HISS": 6.9, "HSE06, relaxed": 8.1}, "range_in_decades": 1.3, "H's_rate_over_D's": 1.6}}}, {"hop": "from H on metal to a hydroxyl", "saddles_on_the_way": 5, "H_moves_Å": [3.18], "film's_change": {"furthest_move": "O by 1.55 Å", "move_over_0.5_Å": "5 O, 1 In, 2 Zn and 1 Ga", "bonds_broken": "2 In–O, 1 Ga–O and 1 Zn–O", "bonds_made": "2 In–O, 1 Ga–O and 2 Zn–O"}, "saddle": {"its_unstable_mode_moves_most": "H", "hydrogen": [{"nearest_O_Å": 1.465, "its_metals": "Zn at 1.85 Å (3 O), In at 1.88 Å (4 O)", "Bader_charge_e": -0.06}], "atoms_within_3.5_Å_of_the_moving_H_xyz": "H 0.00 0.00 0.00; O 0.52 -0.67 1.19; Zn -0.96 1.40 -0.73; In 0.20 -1.23 -1.40; Ga 0.05 0.56 2.51; Zn -1.05 -1.98 1.32; O 0.26 2.61 0.20; O 2.33 -1.54 -0.93; O -1.82 -2.34 -0.43; O -2.03 -0.51 2.39; O -0.49 2.03 -2.62; In 2.31 -2.16 1.16; O 2.92 1.53 -0.79; O -2.99 1.62 -0.11; O -1.21 1.91 2.58; O -1.26 -1.07 -3.07", "imaginary_wavenumber_cm⁻¹": 1151}, "end": {"hydrogen_is": "a hydroxyl", "hydrogen": [{"nearest_O_Å": 0.972, "next_O_Å": 2.59, "between_those_O_Å": 2.89, "nearest_O's_metals": "Ga at 1.93 Å (5 O), Zn at 2.21 Å (4 O), In at 2.45 Å (6 O)", "Bader_charge_e": 0.55}], "trapped_electrons": {"of_the_highest_filled_level": "In with 4 O has 20% (and gains 0.79 e), Zn with 3 O has 14% (and gains 0.31 e)", "closest_of_those_metals": "In–Zn at 2.80 Å, against 3.12 in the perfect film"}}, "end_over_the_start_eV": {"r²SCAN": 0.04, "HSE06": 0.0, "DD-PBE0": 0.03, "HISS": 0.34, "HSE06, relaxed": 0.0}, "barrier_eV": {"r²SCAN": 0.94, "HSE06": 1.0, "DD-PBE0": 1.03, "HISS": 1.31, "HSE06, relaxed": 0.97}, "barrier's_range_across_methods": {"eV": 0.37, "percent_of_their_mean": 35}, "zero-point_change_eV": -0.09, "rates": {"100 °C": {"prefactor_THz": 4500.0, "log10_of_the_rate_per_second": {"r²SCAN": 2.9, "HSE06": 2.1, "DD-PBE0": 1.7, "HISS": -2.0, "HSE06, relaxed": 2.5}, "range_in_decades": 4.9, "H's_rate_over_D's": 2.7}, "250 °C": {"prefactor_THz": 1900.0, "log10_of_the_rate_per_second": {"r²SCAN": 6.2, "HSE06": 5.6, "DD-PBE0": 5.4, "HISS": 2.7, "HSE06, relaxed": 5.9}, "range_in_decades": 3.5, "H's_rate_over_D's": 1.8}, "400 °C": {"prefactor_THz": 1300.0, "log10_of_the_rate_per_second": {"r²SCAN": 8.1, "HSE06": 7.6, "DD-PBE0": 7.4, "HISS": 5.3, "HSE06, relaxed": 7.8}, "range_in_decades": 2.7, "H's_rate_over_D's": 1.6}}, "notes": ["Its prefactor is unusually large, as the modes are much softer at the saddle. The harmonic rate may be too high, or another of its saddles may limit it."]}]}], "note_on_the_runs": "A run of rough relaxations has up to four, with the time of all and the steps of the longest.", "run_times": ["rough r²SCAN relaxations of a search, in our DFT code, 9 runs (162 atoms): 175 to 371 s each on 8 vCPUs (AMD EPYC).", "rough r²SCAN bands, with their saddles and descents, in our DFT code, 30 runs (162 atoms): 95 to 1,323 s each on 8 vCPUs (AMD EPYC, Intel Xeon).", "r²SCAN saddle search and single point, in our DFT code, 3 runs (162 atoms): 170 to 212 s each on 8 vCPUs (AMD EPYC).", "single points in HSE06, DD-PBE0, HISS, with the search for lower states, in our DFT code, 6 runs (162 atoms): 42 to 53 s each on one H100.", "HSE06 saddle search and single point, in our DFT code, 3 runs (162 atoms): 31 to 46 s each on one H100.", "r²SCAN relaxation and single point, in our DFT code, 3 runs (162 atoms): 133 to 192 s each on 8 vCPUs (AMD EPYC).", "HSE06 relaxation and single point, in our DFT code, 3 runs (162 atoms): 23 to 28 s each on one H100.", "the whole cell's rough r²SCAN force constants, by finite differences, in our DFT code, 4 runs (162 atoms): 9,958 to 15,961 s each on 4 vCPUs (AMD EPYC, Intel Xeon).", "single point with r²SCAN, then the RPA, in our DFT code, 2 runs (162 atoms): 82 to 85 s each on one H100."]}